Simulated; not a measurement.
{"series": "Wet etching of In(OH)₂(H₂O)–PH₂ by H₂O₂, as an oxidant", "what_changes": "the number of explicit waters", "about": "These values are gathered from the members' own records, and the series may have further members that aren't given here. A pair of members is compared in the methods that have both. The methods disagree on it if two put it in opposite orders, each by more than any stated margin, and it's otherwise too close to tell if one is within that margin. Signs are counted likewise. A percentage is null where the mean size is within the margin. Agreement between methods doesn't show that they're right.", "quantities": [{"quantity": "the free-energy barrier at 25 °C, in kJ/mol, as the largest rise from the separate reactants, their complex or an intermediate", "methods_and_checks": ["Each cluster is a free molecule, whose name gives the bond that breaks after a dash, or as atoms 1 and 2 of its SMILES, and one step's rate isn't a film's etch rate. The functionals' values are def2-TZVPD single points by PySCF 2.15.1, in SMD water unless another continuum is named, on B3LYP-D4's structures, which a learned potential proposed, and with B3LYP-D4's vibrations. Any CCSD(T) is Psi4 1.11's DLPNO, with MP2's correction to the basis limit and ωB97M-V's solvation. The separate reactants are the cluster alone, and the etchant with its waters, each at 1 mol/L but for water, which is pure. Every method's barrier is along the path whose top is the lowest found by ωB97M-V, though it may start from a minimum beside that path, and every method's highest free energy is on that same path, which needn't be the lowest by the other methods. These calculations missed their check against measurements. ωB97M-V's barriers are 13 kJ/mol (17%) off on average for molecules in water, and order 49 of 53 clearly different pairs rightly, but its differences are about as far off as the measured ones are large. Against films' etch rates it's 27 kJ/mol (30%) off for Si, Ge and their compounds, and 44 (54%) too low for metals' oxides. It orders only 24 of 35 clear pairs of films rightly, and wrongly makes nitride faster than silica in dilute HF, and Ge slower than Si in H₂O₂.", "A metal starts with at most four neighbours here, fewer than it has in many solids, and so may react far more easily than its film. Its levels include its uptake of water, which is taken to be fast, so they aren't like for like with a nonmetal's. It can take up only the case's own few waters, which it shares with any second metal, so it may still have too few.", "In our oxidations by peroxides, ωB97M-V is on average 14 kJ/mol (about 12% of the barrier) above CCSD(T) at 100 highest saddles whose O–O is over 1.7 Å, by up to 49, but on average level with it at 292 shorter ones. So a barrier with a long O–O is probably too high, and its choice between two mechanisms with unlike O–O lengths is unreliable.", "The products' complex is the lowest oxidised form that was found, which may lie further steps beyond the last saddle."], "members": [{"member": "no further water molecules", "note": "Oxidation in several steps. Its record lists a doubt.", "ωB97M-V": 129.6, "PBE0-D3(BJ)": 113.1, "LC-ωPBE-D3(BJ)": 144.1, "CCSD(T)": 114.6, "ωB97M-V in C-PCM": 121.7}, {"member": "1 further water molecule", "note": "Oxidation in several steps.", "ωB97M-V": 122.1, "PBE0-D3(BJ)": 109.8, "r²SCAN-D4": 73.7, "LC-ωPBE-D3(BJ)": 141.9, "CCSD(T)": 99.5, "ωB97M-V in C-PCM": 127.4}, {"member": "2 further water molecules", "note": "Oxidation in several steps. Its record lists a doubt.", "ωB97M-V": 123.8, "PBE0-D3(BJ)": 102.5, "r²SCAN-D4": 72.5, "LC-ωPBE-D3(BJ)": 139.9, "ωB97M-V in C-PCM": 128.7}, {"member": "3 further water molecules", "note": "Oxidation in several steps. Its record lists a doubt.", "ωB97M-V": 124.4, "PBE0-D3(BJ)": 105.7, "r²SCAN-D4": 78.5, "LC-ωPBE-D3(BJ)": 141.3, "CCSD(T)": 97.3, "ωB97M-V in C-PCM": 130.6}, {"member": "4 further water molecules", "note": "Oxidation in several steps. Its record lists a doubt.", "ωB97M-V": 117.6, "PBE0-D3(BJ)": 97.3, "r²SCAN-D4": 68.2, "LC-ωPBE-D3(BJ)": 135.7, "ωB97M-V in C-PCM": 121.8}, {"member": "6 further water molecules", "note": "Oxidation in several steps.", "ωB97M-V": 123.3, "PBE0-D3(BJ)": 110.4, "r²SCAN-D4": 61.2, "LC-ωPBE-D3(BJ)": 149.1, "ωB97M-V in C-PCM": 129.2}]}, {"quantity": "the path's highest free energy above the separate reactants at 25 °C, in kJ/mol", "methods_and_checks": ["Each cluster is a free molecule, whose name gives the bond that breaks after a dash, or as atoms 1 and 2 of its SMILES, and one step's rate isn't a film's etch rate. The functionals' values are def2-TZVPD single points by PySCF 2.15.1, in SMD water unless another continuum is named, on B3LYP-D4's structures, which a learned potential proposed, and with B3LYP-D4's vibrations. Any CCSD(T) is Psi4 1.11's DLPNO, with MP2's correction to the basis limit and ωB97M-V's solvation. The separate reactants are the cluster alone, and the etchant with its waters, each at 1 mol/L but for water, which is pure. Every method's barrier is along the path whose top is the lowest found by ωB97M-V, though it may start from a minimum beside that path, and every method's highest free energy is on that same path, which needn't be the lowest by the other methods. These calculations missed their check against measurements. ωB97M-V's barriers are 13 kJ/mol (17%) off on average for molecules in water, and order 49 of 53 clearly different pairs rightly, but its differences are about as far off as the measured ones are large. Against films' etch rates it's 27 kJ/mol (30%) off for Si, Ge and their compounds, and 44 (54%) too low for metals' oxides. It orders only 24 of 35 clear pairs of films rightly, and wrongly makes nitride faster than silica in dilute HF, and Ge slower than Si in H₂O₂.", "A metal starts with at most four neighbours here, fewer than it has in many solids, and so may react far more easily than its film. Its levels include its uptake of water, which is taken to be fast, so they aren't like for like with a nonmetal's. It can take up only the case's own few waters, which it shares with any second metal, so it may still have too few.", "In our oxidations by peroxides, ωB97M-V is on average 14 kJ/mol (about 12% of the barrier) above CCSD(T) at 100 highest saddles whose O–O is over 1.7 Å, by up to 49, but on average level with it at 292 shorter ones. So a barrier with a long O–O is probably too high, and its choice between two mechanisms with unlike O–O lengths is unreliable.", "The products' complex is the lowest oxidised form that was found, which may lie further steps beyond the last saddle."], "members": [{"member": "no further water molecules", "ωB97M-V": 129.6, "PBE0-D3(BJ)": 113.1, "LC-ωPBE-D3(BJ)": 144.1, "CCSD(T)": 114.6, "ωB97M-V in C-PCM": 121.7}, {"member": "1 further water molecule", "ωB97M-V": 121.9, "PBE0-D3(BJ)": 100.3, "r²SCAN-D4": 61.2, "LC-ωPBE-D3(BJ)": 141.9, "CCSD(T)": 99.5, "ωB97M-V in C-PCM": 118.2}, {"member": "2 further water molecules", "ωB97M-V": 119.5, "PBE0-D3(BJ)": 94.9, "r²SCAN-D4": 54.5, "LC-ωPBE-D3(BJ)": 139.2, "ωB97M-V in C-PCM": 110.3}, {"member": "3 further water molecules", "ωB97M-V": 109.3, "r²SCAN-D4": 48.0, "LC-ωPBE-D3(BJ)": 127.7, "CCSD(T)": 91.9, "ωB97M-V in C-PCM": 100.5}, {"member": "4 further water molecules", "ωB97M-V": 102.3, "PBE0-D3(BJ)": 78.5, "r²SCAN-D4": 40.3, "LC-ωPBE-D3(BJ)": 118.8, "ωB97M-V in C-PCM": 90.5}, {"member": "6 further water molecules", "ωB97M-V": 101.3, "PBE0-D3(BJ)": 84.2, "r²SCAN-D4": 26.5, "LC-ωPBE-D3(BJ)": 128.2, "ωB97M-V in C-PCM": 89.3}]}]}